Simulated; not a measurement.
{"subject": "Diffusion of Cu along the (11-22)[1-100] symmetric tilt boundary of Ru (hcp)", "series": ["Solutes and the host's own atoms diffusing along the (11-22)[1-100] symmetric tilt boundary of Ru (hcp), in which the moving element changes", "Diffusion of Cu along grain boundaries of Ru (hcp), in which the boundary changes", "Diffusion of Cu along the (11-22)[1-100] symmetric tilt boundary of metals, in which the host changes"], "method": "Plane-wave PAW r²SCAN in our DFT code, at a cutoff of 450 eV, with no spin–orbit coupling, zero-point energy, tunnelling or entropy. The periodic cell has 176 sites and one defect, 10.1 Å from its images. Its size is fixed, as are the atoms at its second boundary, 12.7 Å away. The perfect crystal's cell has 96 sites, and meshes that are about as dense. A learned potential proposed the defect's forms and the hops between them, some of several atoms at once, within about 4.5 Å of the boundary. An optimiser of ours then relaxed on r²SCAN's forces the forms that might be lowest, and the forms and saddles of the lowest routes, aiming at 0.03 eV/Å, on 4 k-points and with a Gaussian smearing of 0.25 eV. Those runs had no spin. It passed by those of the host's hops that the potential, corrected by the case's DFT results, put about 0.3 eV or more under their route's top. Hops in which atoms pass from site to site in a ring round the cell were left out. Each relaxed hop was traced from end to end, in steps that move no atom by more than about 1 Å, so a short one may have no points but its ends and its top. No frequencies were calculated. Each energy is a single point on 25 k-points, with a search for lower electronic states, extrapolated from a smearing of 0.15 eV. There the program solves a few k-points and interpolates to the rest, and the search's trials take a coarser mesh. The other methods are such single points on r²SCAN's deciding structures, on 25 k-points, scaled to their own volume of Ru: PBEsol (360 eV, lengths × 0.9954) and RPBE (360 eV, lengths × 1.0116). Lengths, charges and moments are r²SCAN's. A route is a chain of hops that carries Cu on without end, at least partly along the named direction, and its migration barrier is its highest point over that defect's lowest form. A guest and its vacancy or extra atom travel together, within about half the cell's width, so routes on which they part are left out. Each activation energy counts from the lowest state in its own cell, so where the boundary binds the mover it can have a higher one than the crystal and still carry more. An activation energy adds the cost of forming that defect from the lowest state of Cu in the same cell, with the host's atoms taken from or given to the perfect crystal.", "known_errors": "In random cases without a gap, a second search, twice as hard and on another potential, changed the easiest direction's value by 0.03 eV on average (2% of the mean value), and by over 0.1 eV in 4 of 32, and the other direction's by 0.02 eV on average (1% of the mean value), and by over 0.1 eV in 3 of 32. In tests, mostly of metals' grain boundaries, a new search in a cell of about twice the area changed the easiest direction's value by 0.15 eV on average (8% of the mean value), and by over 0.1 eV in 7 of 12, and the other direction's by 0.13 eV on average (6% of the mean value), and by over 0.1 eV in 3 of 11. One ordered boundary or interface at 0 K isn't a real one, which is more disordered and has many routes.", "lab_check": "This sort missed its lab check, of activation energies in metals. Differences between guests in one metal were off by 0.41 eV, or 148% of their measured size. Differences between metals' self-diffusion were off by 0.50 eV, or 54% of their measured size. Most guests' measurements are of the triple product, which includes segregation, and were compared with the route's top over the guest in the perfect crystal. The median of three of our higher-energy boundaries stood for a polycrystal. Each was taken in its easiest direction, though a real polycrystal needs the harder ones too.", "clean_boundary": {"method": "r²SCAN", "crystal": "hcp", "disorientation_deg": 64.8, "energy_J_m2": 0.768, "excess_volume_A": 0.13, "work_of_separation_J_m2": 6.07, "roomiest_hole_radius_A": 2.03, "roomiest_hole_radius_in_the_bulk_A": 1.89, "repeat_in_coincidence_cells": 1, "found_by": "A search of 2,347 trials on interatomic potentials, ranked by the learned PET-MAD, varied the grains' slide, the boundary's number of atoms and its repeat, at the crystal's composition. r²SCAN relaxed the lowest candidates, and this is the lowest of those that ended soundly, or the simplest that ties with it."}, "in_the_perfect_crystal": [{"defect": "Cu on a site", "searched": {"PET-MAD": {"starts": 5, "forms": 1}, "r²SCAN": {"forms": 1}}, "forms": [{"form": "A", "Cu": {"neighbours_A": {"Ru": [2.65, 2.65, 2.65, 2.65, 2.65, 2.65, 2.71, 2.71, 2.71, 2.71, 2.71, 2.71]}, "next_atom_beyond_those_A": 3.78, "Voronoi_volume_A3": 13.6, "from_the_nearest_Ru_site_A": 0.0, "Bader_charge_e": 0.07}, "over_the_lowest_form_eV": {"r²SCAN": 0.0}}], "lowest_form_over_the_lowest_state_of_Cu_here_eV": {"r²SCAN": 0.0, "PBEsol": 0.0, "RPBE": 0.0}}, {"defect": "Cu in place of Ru, with one Ru vacancy", "searched": {"PET-MAD": {"starts": 40, "forms": 9, "paths": 29}, "r²SCAN": {"forms": 6, "paths": 2, "further_tops_looked_at": 2}}, "forms": [{"form": "A", "Cu": {"neighbours_A": {"Ru": [2.62, 2.62, 2.65, 2.67, 2.67, 2.67, 2.67, 2.7, 2.7, 2.72, 2.72]}, "next_atom_beyond_those_A": 3.76, "Voronoi_volume_A3": 14.6, "from_the_nearest_Ru_site_A": 0.03, "Bader_charge_e": 0.06}, "emptiest_Ru_site_before_it_was_emptied": {"neighbours_A": {"Ru": [2.64, 2.64, 2.64, 2.64, 2.64, 2.64, 2.7, 2.7, 2.7, 2.7, 2.7, 2.7]}, "next_atom_beyond_those_A": 3.78, "Voronoi_volume_A3": 13.5}, "nearest_atom_to_that_site_now_A": 2.61, "Cu_to_that_A": 2.62, "over_the_lowest_form_eV": {"r²SCAN": 0.0}}, {"form": "B", "Cu": {"neighbours_A": {"Ru": [2.64, 2.64, 2.64, 2.64, 2.65, 2.65, 2.69, 2.7, 2.71, 2.72, 2.76]}, "next_atom_beyond_those_A": 3.75, "Voronoi_volume_A3": 14.6, "from_the_nearest_Ru_site_A": 0.02, "Bader_charge_e": 0.05}, "emptiest_Ru_site_before_it_was_emptied": {"neighbours_A": {"Ru": [2.64, 2.64, 2.64, 2.64, 2.64, 2.64, 2.7, 2.7, 2.7, 2.7, 2.7, 2.7]}, "next_atom_beyond_those_A": 3.78, "Voronoi_volume_A3": 13.5}, "nearest_atom_to_that_site_now_A": 2.61, "Cu_to_that_A": 2.69, "over_the_lowest_form_eV": {"r²SCAN": 0.03}}], "lowest_form_over_the_lowest_state_of_Cu_here_eV": {"r²SCAN": 2.62, "PBEsol": 2.83, "RPBE": 2.45}, "main_hops": [{"hop": 1, "between_forms": ["A", "A"], "atoms_that_move_A": [["Cu", 2.59]], "Cu_at_the_top": {"neighbours_A": {"Ru": [2.42, 2.42, 2.42, 2.42]}, "next_atom_beyond_those_A": 2.97, "Voronoi_volume_A3": 17.1, "Bader_charge_e": 0.15}, "top_over_its_two_ends_eV": {"r²SCAN": [1.29, 1.29]}, "top_over_the_lowest_form_eV": {"r²SCAN": 1.29}}, {"hop": 2, "between_forms": ["A", "B"], "atoms_that_move_A": [["Ru", 2.6]], "Ru_at_the_top": {"neighbours_A": {"Ru": [2.42, 2.45, 2.46], "Cu": [2.48]}, "next_atom_beyond_those_A": 2.92, "Voronoi_volume_A3": 17.2, "Bader_charge_e": 0.05}, "top_over_its_two_ends_eV": {"r²SCAN": [2.12, 2.09]}, "top_over_the_lowest_form_eV": {"r²SCAN": 2.12}}], "lowest_route_in_any_direction": {"hops_in_a_repeat": 6, "repeat_A": 4.26, "highest_hop": 2, "migration_barrier_eV": {"r²SCAN": 2.12, "PBEsol": 2.18, "RPBE": 1.98}}}, {"defect": "Cu as an interstitial, or on a site beside an interstitial Ru atom", "not_calculated": "The learned potential put this defect's forms, and any routes that it found, over 1 eV above another's."}], "at_the_boundary": [{"defect": "Cu on a site", "searched": {"PET-MAD": {"starts": 20, "forms": 4}, "r²SCAN": {"forms": 4}}, "forms": [{"form": "A", "Cu": {"height_A": 1.28, "neighbours_A": {"Ru": [2.52, 2.6, 2.62, 2.62, 2.65, 2.66, 2.67, 2.67, 2.68, 2.75, 2.78]}, "next_atom_beyond_those_A": 3.67, "Voronoi_volume_A3": 13.8, "from_the_nearest_Ru_site_A": 0.04, "Bader_charge_e": 0.05}, "over_the_lowest_form_eV": {"r²SCAN": 0.0}}, {"form": "B", "Cu": {"height_A": 3.53, "neighbours_A": {"Ru": [2.63, 2.63, 2.63, 2.66, 2.66, 2.66, 2.67, 2.68, 2.69, 2.7, 2.72, 2.75]}, "next_atom_beyond_those_A": 3.73, "Voronoi_volume_A3": 13.5, "from_the_nearest_Ru_site_A": 0.02, "Bader_charge_e": 0.07}, "over_the_lowest_form_eV": {"r²SCAN": 0.06}}], "lowest_form_over_the_lowest_state_of_Cu_here_eV": {"r²SCAN": 0.0, "PBEsol": 0.0, "RPBE": 0.0}}, {"defect": "Cu in place of Ru, with one Ru vacancy", "searched": {"PET-MAD": {"starts": 164, "forms": 135, "paths": 403}, "r²SCAN": {"forms": 32, "paths": 17, "further_tops_looked_at": 6}}, "forms": [{"form": "A", "Cu": {"height_A": 0.01, "neighbours_A": {"Ru": [2.6, 2.69, 2.69, 2.69, 2.69, 2.71, 2.71, 2.72, 2.72, 2.74, 2.75]}, "next_atom_beyond_those_A": 3.75, "Voronoi_volume_A3": 15.1, "from_the_nearest_Ru_site_A": 0.04, "Bader_charge_e": 0.04}, "emptiest_Ru_site_before_it_was_emptied": {"height_A": 1.25, "neighbours_A": {"Ru": [2.5, 2.61, 2.63, 2.65, 2.65, 2.67, 2.67, 2.67, 2.68, 2.75, 2.76]}, "next_atom_beyond_those_A": 3.64, "Voronoi_volume_A3": 13.8}, "nearest_atom_to_that_site_now_A": 2.4, "Cu_to_that_A": 2.75, "over_the_lowest_form_eV": {"r²SCAN": 0.0}}, {"form": "B", "Cu": {"height_A": 1.14, "neighbours_A": {"Ru": [2.62, 2.62, 2.64, 2.66, 2.68, 2.69, 2.71, 2.72, 2.72, 2.77]}, "next_atom_beyond_those_A": 3.51, "Voronoi_volume_A3": 16.0, "from_the_nearest_Ru_site_A": 0.11, "Bader_charge_e": 0.08}, "emptiest_Ru_site_before_it_was_emptied": {"height_A": 1.25, "neighbours_A": {"Ru": [2.5, 2.61, 2.63, 2.65, 2.65, 2.67, 2.67, 2.67, 2.68, 2.75, 2.76]}, "next_atom_beyond_those_A": 3.64, "Voronoi_volume_A3": 13.8}, "nearest_atom_to_that_site_now_A": 2.39, "Cu_to_that_A": 2.39, "over_the_lowest_form_eV": {"r²SCAN": 0.02}}, {"form": "C", "Cu": {"height_A": 1.27, "neighbours_A": {"Ru": [2.5, 2.59, 2.6, 2.63, 2.66, 2.66, 2.68, 2.72, 2.73, 2.8]}, "next_atom_beyond_those_A": 3.51, "Voronoi_volume_A3": 15.2, "from_the_nearest_Ru_site_A": 0.08, "Bader_charge_e": 0.07}, "emptiest_Ru_site_before_it_was_emptied": {"height_A": 1.25, "neighbours_A": {"Ru": [2.5, 2.61, 2.63, 2.65, 2.65, 2.67, 2.67, 2.67, 2.68, 2.75, 2.76]}, "next_atom_beyond_those_A": 3.64, "Voronoi_volume_A3": 13.8}, "nearest_atom_to_that_site_now_A": 2.36, "Cu_to_that_A": 2.58, "over_the_lowest_form_eV": {"r²SCAN": 0.06}}, {"form": "D", "Cu": {"height_A": 0.0, "neighbours_A": {"Ru": [2.62, 2.66, 2.68, 2.7, 2.7, 2.7, 2.71, 2.72, 2.75, 2.75, 2.75]}, "next_atom_beyond_those_A": 3.78, "Voronoi_volume_A3": 15.0, "from_the_nearest_Ru_site_A": 0.03, "Bader_charge_e": 0.04}, "emptiest_Ru_site_before_it_was_emptied": {"height_A": 1.25, "neighbours_A": {"Ru": [2.5, 2.61, 2.63, 2.65, 2.65, 2.67, 2.67, 2.67, 2.68, 2.75, 2.76]}, "next_atom_beyond_those_A": 3.64, "Voronoi_volume_A3": 13.8}, "nearest_atom_to_that_site_now_A": 2.38, "Cu_to_that_A": 2.69, "over_the_lowest_form_eV": {"r²SCAN": 0.07}}, {"form": "E", "Cu": {"height_A": 1.28, "neighbours_A": {"Ru": [2.5, 2.58, 2.6, 2.66, 2.66, 2.66, 2.68, 2.71, 2.74, 2.76]}, "next_atom_beyond_those_A": 3.54, "Voronoi_volume_A3": 15.2, "from_the_nearest_Ru_site_A": 0.05, "Bader_charge_e": 0.06}, "emptiest_Ru_site_before_it_was_emptied": {"height_A": 1.25, "neighbours_A": {"Ru": [2.5, 2.61, 2.63, 2.65, 2.65, 2.67, 2.67, 2.67, 2.68, 2.75, 2.76]}, "next_atom_beyond_those_A": 3.64, "Voronoi_volume_A3": 13.8}, "nearest_atom_to_that_site_now_A": 2.37, "Cu_to_that_A": 2.61, "over_the_lowest_form_eV": {"r²SCAN": 0.07}}, {"form": "F", "Cu": {"height_A": 1.3, "neighbours_A": {"Ru": [2.49, 2.57, 2.62, 2.62, 2.63, 2.66, 2.66, 2.66, 2.68, 2.76, 2.78]}, "next_atom_beyond_those_A": 3.66, "Voronoi_volume_A3": 13.6, "from_the_nearest_Ru_site_A": 0.06, "Bader_charge_e": 0.03}, "emptiest_Ru_site_before_it_was_emptied": {"height_A": 1.25, "neighbours_A": {"Ru": [2.5, 2.61, 2.63, 2.65, 2.65, 2.67, 2.67, 2.67, 2.68, 2.75, 2.76]}, "next_atom_beyond_those_A": 3.64, "Voronoi_volume_A3": 13.8}, "nearest_atom_to_that_site_now_A": 2.38, "Cu_to_that_A": 3.7, "over_the_lowest_form_eV": {"r²SCAN": 0.19}}, {"form": "G", "Cu": {"height_A": 0.01, "neighbours_A": {"Ru": [2.59, 2.67, 2.67, 2.68, 2.68, 2.72, 2.73, 2.73, 2.74, 2.75, 2.76]}, "next_atom_beyond_those_A": 3.75, "Voronoi_volume_A3": 15.1, "from_the_nearest_Ru_site_A": 0.05, "Bader_charge_e": 0.04}, "emptiest_Ru_site_before_it_was_emptied": {"height_A": 2.32, "neighbours_A": {"Ru": [2.61, 2.65, 2.65, 2.65, 2.66, 2.67, 2.68, 2.69, 2.71, 2.72, 2.73, 2.73]}, "next_atom_beyond_those_A": 3.73, "Voronoi_volume_A3": 13.6}, "nearest_atom_to_that_site_now_A": 2.58, "Cu_to_that_A": 2.7, "over_the_lowest_form_eV": {"r²SCAN": 0.45}}, {"form": "H", "Cu": {"height_A": 2.31, "neighbours_A": {"Ru": [2.61, 2.64, 2.65, 2.65, 2.68, 2.69, 2.69, 2.71, 2.71, 2.72, 2.72]}, "next_atom_beyond_those_A": 3.75, "Voronoi_volume_A3": 14.7, "from_the_nearest_Ru_site_A": 0.03, "Bader_charge_e": 0.04}, "emptiest_Ru_site_before_it_was_emptied": {"height_A": 0.0, "neighbours_A": {"Ru": [2.65, 2.65, 2.67, 2.67, 2.69, 2.69, 2.73, 2.73, 2.75, 2.75, 2.76, 2.76]}, "next_atom_beyond_those_A": 3.81, "Voronoi_volume_A3": 14.2}, "nearest_atom_to_that_site_now_A": 2.59, "Cu_to_that_A": 2.67, "over_the_lowest_form_eV": {"r²SCAN": 0.46}}], "lowest_form_over_the_lowest_state_of_Cu_here_eV": {"r²SCAN": 2.15, "PBEsol": 2.35, "RPBE": 1.99}, "main_hops": [{"hop": 1, "between_forms": ["C", "E"], "atoms_that_move_A": [["Cu", 2.54]], "Cu_at_the_top": {"height_A": 1.05, "neighbours_A": {"Ru": [2.43, 2.48, 2.52, 2.54, 2.63, 2.83, 2.88, 3.04]}, "next_atom_beyond_those_A": 3.15, "Voronoi_volume_A3": 16.8, "Bader_charge_e": 0.12}, "top_over_its_two_ends_eV": {"r²SCAN": [0.47, 0.46]}, "top_over_the_lowest_form_eV": {"r²SCAN": 0.53}}, {"hop": 2, "between_forms": ["B", "one that isn't listed"], "atoms_that_move_A": [["Ru", 2.53]], "Ru_at_the_top": {"height_A": 1.05, "neighbours_A": {"Ru": [2.45, 2.45, 2.5, 2.54, 2.77, 2.89, 3.01], "Cu": [2.68]}, "next_atom_beyond_those_A": 3.23, "Voronoi_volume_A3": 16.6, "Bader_charge_e": 0.05}, "top_over_the_lowest_form_eV": {"r²SCAN": 1.22}}, {"hop": 3, "between_forms": ["F", "E"], "atoms_that_move_A": [["Ru", 2.25]], "Ru_at_the_top": {"height_A": 0.02, "neighbours_A": {"Ru": [2.47, 2.51, 2.63, 2.8, 2.85, 2.87], "Cu": [2.83]}, "next_atom_beyond_those_A": 3.22, "Voronoi_volume_A3": 17.9, "Bader_charge_e": 0.13, "moment_muB": 1.03}, "top_over_its_two_ends_eV": {"r²SCAN": [1.04, 1.16]}, "top_over_the_lowest_form_eV": {"r²SCAN": 1.23}}, {"hop": 4, "between_forms": ["B", "F"], "atoms_that_move_A": [["Ru", 2.52]], "Ru_at_the_top": {"height_A": 1.01, "neighbours_A": {"Ru": [2.44, 2.48, 2.52, 2.56, 2.71, 2.85], "Cu": [2.62]}, "next_atom_beyond_those_A": 3.13, "Voronoi_volume_A3": 16.8, "Bader_charge_e": 0.05}, "top_over_its_two_ends_eV": {"r²SCAN": [1.29, 1.12]}, "top_over_the_lowest_form_eV": {"r²SCAN": 1.31}}, {"hop": 5, "between_forms": ["H", "G"], "atoms_that_move_A": [["Cu", 2.68]], "Cu_at_the_top": {"height_A": 1.16, "neighbours_A": {"Ru": [2.43, 2.44, 2.44, 2.45]}, "next_atom_beyond_those_A": 2.95, "Voronoi_volume_A3": 17.6, "Bader_charge_e": 0.14}, "top_over_its_two_ends_eV": {"r²SCAN": [1.29, 1.3]}, "top_over_the_lowest_form_eV": {"r²SCAN": 1.75}}, {"hop": 6, "between_forms": ["one that isn't listed", "one that isn't listed"], "atoms_that_move_A": [["Ru", 2.65]], "Ru_at_the_top": {"height_A": 1.84, "neighbours_A": {"Ru": [2.41, 2.42, 2.45, 2.79, 2.82, 2.87, 2.91], "Cu": [2.57]}, "next_atom_beyond_those_A": 3.18, "Voronoi_volume_A3": 16.6, "Bader_charge_e": 0.04}, "top_over_the_lowest_form_eV": {"r²SCAN": 1.86}}, {"hop": 7, "between_forms": ["one that isn't listed", "one that isn't listed"], "atoms_that_move_A": [["Ru", 2.59]], "Ru_at_the_top": {"height_A": 1.9, "neighbours_A": {"Ru": [2.42, 2.44, 2.46, 2.57, 2.76, 2.82, 2.85, 2.94]}, "next_atom_beyond_those_A": 3.23, "Voronoi_volume_A3": 16.6, "Bader_charge_e": 0.05}, "top_over_the_lowest_form_eV": {"r²SCAN": 1.86}}, {"hop": 8, "between_forms": ["one that isn't listed", "one that isn't listed"], "atoms_that_move_A": [["Ru", 2.73]], "Ru_at_the_top": {"height_A": 0.7, "neighbours_A": {"Ru": [2.35, 2.44, 2.48]}, "next_atom_beyond_those_A": 2.78, "Voronoi_volume_A3": 17.6, "Bader_charge_e": 0.11}, "top_over_the_lowest_form_eV": {"r²SCAN": 1.87}}, {"hop": 9, "between_forms": ["D", "G"], "atoms_that_move_A": [["Ru", 2.61]], "Ru_at_the_top": {"height_A": 1.8, "neighbours_A": {"Ru": [2.43, 2.49, 2.5, 2.75, 2.79, 2.89, 2.93], "Cu": [2.46]}, "next_atom_beyond_those_A": 3.12, "Voronoi_volume_A3": 16.6, "Bader_charge_e": 0.01}, "top_over_its_two_ends_eV": {"r²SCAN": [1.82, 1.44]}, "top_over_the_lowest_form_eV": {"r²SCAN": 1.88}}], "lowest_route_along_[1-100]": {"hops_in_a_repeat": 26, "repeat_A": {"[1-100]": 4.69, "[11-2-3]": 5.05}, "highest_hop": 9, "migration_barrier_eV": {"r²SCAN": 1.88, "PBEsol": 1.93, "RPBE": 1.77}}, "lowest_route_along_[11-2-3]": {"hops_in_a_repeat": 10, "repeat_A": {"[1-100]": 0.0, "[11-2-3]": 5.05}, "highest_hop": 4, "migration_barrier_eV": {"r²SCAN": 1.31, "PBEsol": 1.35, "RPBE": 1.23}}}, {"defect": "Cu as an interstitial, or on a site beside an interstitial Ru atom", "not_calculated": "The learned potential put this defect's forms, and any routes that it found, over 1 eV above another's."}], "result": {"in the perfect crystal": {"carried_in_r²SCAN_by": "Cu in place of Ru, with one Ru vacancy", "activation_energy_eV": {"r²SCAN": 4.74, "PBEsol": 5.02, "RPBE": 4.43}}, "along [1-100]": {"carried_in_r²SCAN_by": "Cu in place of Ru, with one Ru vacancy", "activation_energy_eV": {"r²SCAN": 4.03, "PBEsol": 4.29, "RPBE": 3.76}}, "along [11-2-3]": {"carried_in_r²SCAN_by": "Cu in place of Ru, with one Ru vacancy", "activation_energy_eV": {"r²SCAN": 3.47, "PBEsol": 3.71, "RPBE": 3.22}}, "easiest_top_over_the_lowest_state_in_the_perfect_crystal_eV": {"r²SCAN": 3.22, "PBEsol": 3.44, "RPBE": 2.98}, "easiest_direction_less_the_perfect_crystal_eV": {"r²SCAN": -1.28, "PBEsol": -1.31, "RPBE": -1.21}, "with_the_segregation_energy_counted": {"about": "That difference plus the segregation energy is the change in the activation energy of the flux of Cu, while it's dilute and in equilibrium with the perfect crystal. A strongly bound one soon fills its sites, and then gains less.", "easiest_direction_less_the_perfect_crystal_eV": {"r²SCAN": -1.53, "PBEsol": -1.58, "RPBE": -1.45}, "agreement": "The methods agree on the sign. In r²SCAN, PBEsol and RPBE that flux has a lower activation energy along the boundary. They span 0.13 eV, or 8% of the largest."}, "second_code": "On the same structures and the relaxations' k-points, r²SCAN gives the easiest route a migration barrier of 1.30 eV in our DFT code and 1.30 eV in VASP, 0% apart.", "log10_rates": {"about": "The common logarithm of (kT/h) exp(−E/kT), per second, with that activation energy as E. The prefactor is assumed, and entropies and correlation are left out, so it may be off by a few powers of ten.", "at_100_C": {"easiest direction": {"r²SCAN": -34.0, "PBEsol": -37.2, "RPBE": -30.6, "spread": 6.6}, "perfect crystal": {"r²SCAN": -51.1, "PBEsol": -54.9, "RPBE": -46.9, "spread": 8.0}}, "at_400_C": {"easiest direction": {"r²SCAN": -12.8, "PBEsol": -14.6, "RPBE": -11.0, "spread": 3.6}, "perfect crystal": {"r²SCAN": -22.3, "PBEsol": -24.4, "RPBE": -20.0, "spread": 4.4}}}}, "structures": {"of": "Cu in place of Ru, with one Ru vacancy, at the boundary, relaxed in r²SCAN", "cell_A": [[9.3673, 5.0477, 0.0], [0.0, 10.0955, 0.0], [0.0, 0.0, 25.3809]], "boundary_at_z_A": 12.69, "symbols": "Ru Ru Ru Ru Ru Ru Ru Ru Ru Ru Ru Ru Ru Ru Ru Ru Ru Ru Ru Ru Ru Ru Ru Ru Ru Ru Ru Ru Ru Ru Ru Ru Ru Ru Ru Ru Ru Ru Ru Ru Ru Ru Ru Ru Ru Ru Ru Ru Ru Ru Ru Ru Ru Ru Ru Ru Ru Ru Ru Ru Ru Ru Ru Ru Ru Ru Ru Ru Ru Ru Ru Ru Ru Ru Ru Ru Ru Ru Ru Ru Ru Ru Ru Ru Ru Ru Ru Ru Ru Ru Ru Ru Ru Ru Ru Ru Ru Ru Ru Ru Ru Ru Ru Ru Ru Ru Ru Ru Ru Ru Ru Ru Ru Ru Ru Ru Ru Ru Ru Ru Ru Ru Ru Ru Ru Ru Ru Ru Ru Ru Ru Ru Ru Ru Ru Ru Ru Ru Ru Ru Ru Ru Ru Ru Ru Ru Ru Ru Ru Ru Ru Ru Ru Ru Ru Ru Ru Ru Ru Ru Ru Ru Ru Ru Ru Ru Ru Ru Ru Ru Ru Ru Ru Ru Cu", "lowest_form_A": [[0.76, 2.33, 0.0], [1.58, 4.86, 0.0], [3.11, 3.06, 1.25], [3.92, 0.54, 1.25], [3.11, 3.06, 24.13], [3.92, 0.54, 24.13], [0.76, 7.38, 0.0], [1.58, 9.9, 0.0], [3.11, 8.11, 1.25], [3.92, 5.59, 1.25], [3.11, 8.11, 24.13], [3.92, 5.59, 24.13], [5.45, 7.38, 0.0], [6.26, 9.9, 0.0], [7.79, 8.11, 1.25], [8.6, 5.59, 1.25], [7.79, 8.11, 24.13], [8.6, 5.59, 24.13], [5.45, 12.43, 0.0], [6.26, 14.95, 0.0], [7.79, 13.16, 1.25], [8.6, 10.64, 1.25], [7.79, 13.16, 24.13], [8.6, 10.64, 24.13], [1.58, 1.25, 2.33], [0.76, 3.77, 2.33], [3.91, 1.97, 3.51], [3.12, 4.5, 3.51], [1.56, 2.69, 4.63], [0.78, 0.17, 4.63], [3.91, 3.43, 5.79], [3.13, 0.91, 5.79], [0.79, 1.62, 6.92], [1.57, 4.14, 6.92], [3.13, 2.36, 8.06], [3.92, 4.87, 8.08], [0.78, 3.08, 9.19], [1.61, 0.56, 9.21], [3.93, 1.26, 10.36], [3.12, 3.8, 10.38], [1.56, 1.99, 11.46], [0.77, 4.51, 11.44], [3.13, 0.19, 12.68], [1.55, 1.98, 13.92], [0.76, 4.51, 13.93], [3.09, 3.82, 15.01], [3.91, 1.27, 15.01], [0.77, 3.08, 16.19], [1.56, 0.55, 16.19], [3.12, 2.36, 17.3], [3.9, 4.87, 17.3], [0.78, 1.62, 18.46], [1.56, 4.14, 18.47], [3.9, 3.43, 19.59], [3.12, 0.91, 19.59], [1.56, 2.69, 20.75], [0.78, 0.17, 20.75], [3.91, 1.97, 21.87], [3.12, 4.5, 21.87], [0.76, 3.77, 23.05], [1.58, 1.25, 23.05], [1.58, 6.3, 2.33], [0.76, 8.82, 2.33], [3.91, 7.02, 3.51], [3.12, 9.54, 3.51], [1.57, 7.74, 4.63], [0.78, 5.22, 4.63], [3.91, 8.48, 5.79], [3.13, 5.95, 5.79], [0.78, 6.67, 6.92], [1.57, 9.19, 6.91], [3.13, 7.39, 8.08], [3.91, 9.93, 8.09], [0.79, 8.13, 9.2], [1.55, 5.6, 9.21], [3.94, 6.3, 10.39], [3.12, 8.83, 10.36], [1.58, 7.04, 11.44], [0.78, 9.56, 11.45], [3.92, 7.77, 12.68], [3.1, 5.24, 12.7], [1.57, 7.04, 13.94], [0.78, 9.54, 13.93], [3.1, 8.84, 15.02], [3.91, 6.31, 15.0], [0.76, 8.11, 16.19], [1.56, 5.6, 16.19], [3.12, 7.4, 17.3], [3.9, 9.94, 17.29], [0.78, 6.67, 18.47], [1.56, 9.19, 18.47], [3.9, 8.48, 19.59], [3.12, 5.95, 19.59], [1.56, 7.74, 20.75], [0.78, 5.22, 20.75], [3.91, 7.02, 21.87], [3.12, 9.54, 21.87], [0.76, 8.82, 23.05], [1.58, 6.3, 23.06], [6.26, 6.3, 2.33], [5.45, 8.82, 2.33], [8.59, 7.02, 3.51], [7.8, 9.54, 3.51], [6.25, 7.74, 4.63], [5.47, 5.22, 4.63], [8.59, 8.48, 5.79], [7.81, 5.94, 5.8], [5.47, 6.66, 6.92], [6.25, 9.2, 6.94], [7.82, 7.4, 8.08], [8.6, 9.93, 8.07], [5.46, 8.13, 9.2], [6.26, 5.59, 9.2], [8.62, 6.31, 10.37], [7.8, 8.85, 10.37], [6.26, 7.03, 11.44], [5.51, 9.6, 11.48], [8.59, 7.77, 12.69], [7.8, 5.23, 12.67], [6.26, 7.02, 13.94], [5.44, 9.55, 13.94], [7.79, 8.84, 15.01], [8.62, 6.31, 15.0], [5.46, 8.12, 16.19], [6.24, 5.59, 16.18], [7.8, 7.4, 17.3], [8.58, 9.93, 17.3], [5.46, 6.66, 18.46], [6.24, 9.19, 18.46], [8.58, 8.48, 19.59], [7.8, 5.95, 19.59], [6.24, 7.74, 20.75], [5.46, 5.22, 20.75], [8.59, 7.02, 21.87], [7.8, 9.54, 21.87], [5.45, 8.82, 23.05], [6.26, 6.3, 23.05], [6.26, 11.35, 2.33], [5.45, 13.87, 2.33], [8.59, 12.07, 3.51], [7.8, 14.59, 3.51], [6.25, 12.78, 4.63], [5.47, 10.26, 4.64], [8.59, 13.52, 5.8], [7.81, 11.01, 5.79], [5.46, 11.72, 6.91], [6.24, 14.23, 6.93], [7.81, 12.44, 8.08], [8.59, 14.97, 8.08], [5.49, 13.17, 9.24], [6.27, 10.66, 9.19], [8.59, 11.38, 10.36], [7.77, 13.89, 10.38], [5.46, 14.57, 11.43], [8.61, 12.8, 12.68], [7.78, 10.3, 12.66], [6.25, 12.06, 13.84], [5.44, 14.6, 13.92], [7.78, 13.89, 14.98], [8.58, 11.37, 14.98], [5.46, 13.16, 16.14], [6.25, 10.66, 16.16], [7.8, 12.45, 17.3], [8.58, 14.97, 17.3], [5.46, 11.72, 18.46], [6.24, 14.24, 18.46], [8.59, 13.52, 19.59], [7.8, 11.0, 19.59], [6.24, 12.79, 20.75], [5.46, 10.26, 20.75], [8.59, 12.07, 21.87], [7.8, 14.59, 21.87], [5.44, 13.87, 23.05], [6.26, 11.35, 23.05], [3.91, 2.68, 12.68]], "top_of_the_easiest_route_A": [[0.76, 2.33, 0.0], [1.58, 4.86, 0.0], [3.11, 3.06, 1.25], [3.92, 0.54, 1.25], [3.11, 3.06, 24.13], [3.92, 0.54, 24.13], [0.76, 7.38, 0.0], [1.58, 9.9, 0.0], [3.11, 8.11, 1.25], [3.92, 5.59, 1.25], [3.11, 8.11, 24.13], [3.92, 5.59, 24.13], [5.45, 7.38, 0.0], [6.26, 9.9, 0.0], [7.79, 8.11, 1.25], [8.6, 5.59, 1.25], [7.79, 8.11, 24.13], [8.6, 5.59, 24.13], [5.45, 12.43, 0.0], [6.26, 14.95, 0.0], [7.79, 13.16, 1.25], [8.6, 10.64, 1.25], [7.79, 13.16, 24.13], [8.6, 10.64, 24.13], [1.58, 1.25, 2.33], [0.76, 3.77, 2.33], [3.9, 1.97, 3.51], [3.11, 4.5, 3.51], [1.55, 2.69, 4.64], [0.77, 0.17, 4.63], [3.89, 3.43, 5.79], [3.11, 0.91, 5.79], [0.76, 1.62, 6.92], [1.54, 4.14, 6.92], [3.1, 2.35, 8.08], [3.88, 4.88, 8.07], [0.76, 3.1, 9.23], [1.55, 0.55, 9.19], [3.89, 1.27, 10.37], [3.08, 3.81, 10.37], [0.72, 4.5, 11.49], [3.86, 2.7, 12.73], [3.08, 0.19, 12.72], [1.28, 3.42, 13.7], [3.23, 3.83, 15.11], [3.92, 1.27, 15.04], [0.8, 3.08, 16.19], [1.59, 0.55, 16.19], [3.14, 2.34, 17.31], [3.94, 4.88, 17.35], [0.8, 1.62, 18.46], [1.58, 4.14, 18.47], [3.92, 3.43, 19.6], [3.14, 0.91, 19.6], [1.57, 2.69, 20.75], [0.8, 0.17, 20.75], [3.92, 1.97, 21.88], [3.13, 4.5, 21.87], [0.77, 3.78, 23.05], [1.58, 1.25, 23.05], [1.58, 6.3, 2.33], [0.76, 8.82, 2.33], [3.9, 7.02, 3.51], [3.11, 9.54, 3.51], [1.55, 7.74, 4.63], [0.77, 5.22, 4.63], [3.89, 8.48, 5.79], [3.11, 5.95, 5.8], [0.77, 6.67, 6.92], [1.54, 9.2, 6.94], [3.1, 7.4, 8.08], [3.88, 9.93, 8.07], [0.75, 8.12, 9.2], [1.54, 5.59, 9.22], [3.89, 6.31, 10.37], [3.08, 8.83, 10.37], [1.55, 7.03, 11.44], [0.78, 9.56, 11.47], [3.92, 7.76, 12.69], [3.09, 5.19, 12.71], [1.58, 7.02, 13.95], [0.84, 9.56, 13.91], [3.1, 8.82, 15.01], [3.93, 6.33, 15.02], [0.79, 8.11, 16.18], [1.57, 5.57, 16.11], [3.14, 7.39, 17.3], [3.93, 9.91, 17.31], [0.81, 6.66, 18.45], [1.58, 9.2, 18.43], [3.92, 8.47, 19.59], [3.13, 5.96, 19.6], [1.57, 7.74, 20.75], [0.79, 5.21, 20.75], [3.92, 7.02, 21.87], [3.13, 9.54, 21.87], [0.77, 8.82, 23.05], [1.58, 6.3, 23.05], [6.26, 6.3, 2.33], [5.44, 8.82, 2.33], [8.58, 7.02, 3.51], [7.8, 9.54, 3.51], [6.23, 7.74, 4.63], [5.45, 5.22, 4.63], [8.57, 8.48, 5.79], [7.79, 5.95, 5.79], [5.45, 6.66, 6.92], [6.23, 9.19, 6.91], [7.79, 7.4, 8.06], [8.57, 9.92, 8.07], [5.43, 8.12, 9.19], [6.25, 5.59, 9.2], [8.56, 6.3, 10.36], [7.75, 8.85, 10.36], [6.22, 7.02, 11.43], [5.43, 9.56, 11.44], [8.54, 7.73, 12.64], [7.78, 5.23, 12.68], [6.28, 7.04, 13.93], [5.45, 9.56, 13.93], [7.83, 8.85, 15.0], [8.64, 6.32, 14.99], [5.51, 8.12, 16.17], [6.3, 5.61, 16.17], [7.84, 7.41, 17.31], [8.61, 9.91, 17.3], [5.49, 6.67, 18.46], [6.27, 9.19, 18.47], [8.6, 8.48, 19.59], [7.82, 5.96, 19.59], [6.26, 7.74, 20.75], [5.48, 5.22, 20.76], [8.6, 7.02, 21.87], [7.81, 9.54, 21.87], [5.45, 8.82, 23.05], [6.27, 6.3, 23.06], [6.26, 11.34, 2.33], [5.44, 13.87, 2.33], [8.58, 12.07, 3.51], [7.8, 14.59, 3.51], [6.24, 12.79, 4.63], [5.45, 10.26, 4.63], [8.58, 13.53, 5.79], [7.79, 11.0, 5.79], [5.44, 11.72, 6.91], [6.23, 14.23, 6.92], [7.78, 12.44, 8.07], [8.57, 14.97, 8.07], [5.43, 13.17, 9.2], [6.21, 10.65, 9.2], [8.58, 11.37, 10.38], [7.77, 13.88, 10.37], [6.23, 12.08, 11.45], [5.42, 14.59, 11.46], [8.6, 12.8, 12.7], [7.76, 10.28, 12.68], [6.25, 12.09, 13.94], [5.47, 14.61, 13.94], [7.82, 13.88, 15.02], [8.63, 11.38, 14.99], [5.49, 13.17, 16.2], [6.25, 10.64, 16.17], [7.83, 12.44, 17.3], [8.61, 14.98, 17.31], [5.48, 11.71, 18.47], [6.27, 14.24, 18.47], [8.61, 13.51, 19.58], [7.82, 11.0, 19.59], [6.26, 12.79, 20.75], [5.47, 10.26, 20.75], [8.6, 12.07, 21.87], [7.81, 14.59, 21.87], [5.45, 13.87, 23.05], [6.27, 11.34, 23.06], [1.53, 1.97, 11.53]]}, "run_times": ["search for forms and paths on the learned potential PET-MAD, 14 runs (95 to 176 atoms): 2 to 3,589 s each on 8 vCPUs (AMD EPYC, Intel Xeon).", "search for forms and paths on the learned potential PET-MAD, 2 runs (175 to 177 atoms): 1,229 to 8,172 s each on 16 vCPUs (AMD EPYC).", "r²SCAN relaxations of forms, paths and saddles in our DFT code, 57 runs (175 to 176 atoms): 166 to 1,901 s each on 16 vCPUs (AMD EPYC, Intel Xeon).", "r²SCAN single point, with a search for lower electronic states, in our DFT code, 19 runs (175 to 176 atoms): 62 to 87 s each on one H100.", "PBEsol stresses of the perfect crystal, for its lattice, in our DFT code (2 atoms): 13 s on 16 vCPUs (AMD EPYC).", "PBEsol single point, with a search for lower electronic states, in our DFT code, 6 runs (175 to 176 atoms): 27 to 31 s each on one H100.", "RPBE stresses of the perfect crystal, for its lattice, in our DFT code (2 atoms): 13 s on 16 vCPUs (AMD EPYC).", "RPBE single point, with a search for lower electronic states, in our DFT code, 7 runs (175 to 176 atoms): 27 to 50 s each on one H100.", "r²SCAN single point, with a search for lower electronic states, in our DFT code (176 atoms): 61 s on one H200.", "PBEsol single point, with a search for lower electronic states, in our DFT code (176 atoms): 31 s on one H200.", "r²SCAN relaxations of forms, paths and saddles in our DFT code, 6 runs (95 to 96 atoms): 133 to 726 s each on 8 vCPUs (AMD EPYC).", "r²SCAN single point, with a search for lower electronic states, in our DFT code, 6 runs (95 to 96 atoms): 554 to 676 s each on 8 vCPUs (AMD EPYC).", "PBEsol single point, with a search for lower electronic states, in our DFT code, 5 runs (95 to 96 atoms): 238 to 297 s each on 8 vCPUs (AMD EPYC).", "RPBE single point, with a search for lower electronic states, in our DFT code, 5 runs (95 to 96 atoms): 251 to 352 s each on 8 vCPUs (AMD EPYC)."]}